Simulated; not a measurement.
{"material": "amorphous Ge₃₂Si₁₀Te₃₆.₅Se₂₁.₅", "family": "chalcogenide glasses", "design": {"Ge": 32, "As": 0, "Sb": 0, "Si": 10, "Ga": 0, "chalcogens": {"Te": 63, "Se": 37}}, "nominal_atomic_percent": {"Ge": 32, "Si": 10, "Te": 36.54, "Se": 21.46}, "method": "One small cell of this glass, which a learned potential quenched from the melt. r²SCAN-D3 in the DFT code relaxed the atoms without spin, in a cell whose volume the potential had set, and HSE06 was run on the result. A gap lies between a cell's highest filled and lowest empty levels at Γ. The gap without tail states leaves about four orbitals per hundred atoms out of each band. The formation energy is from the elements' crystals, with no correction. The quench is many orders of magnitude faster than any real melt's, and the glass has no hydrogen or pores, so a deposited film may be denser or lighter. This composition may crystallise or unmix when it is really melted. In tests r²SCAN-D3 lowered the potential's resting cells by 20 to 75 meV/atom, so the potential's structures are approximate.", "check_against_measurements": "None of these values has been checked against measurements.", "atoms_in_the_cell": {"Ge": 26, "Se": 17, "Si": 8, "Te": 29}, "shows_crystalline_order": false, "formation_energy_ev_per_atom": -0.049, "r2scan_gap_ev": 0.591, "r2scan_gap_without_tail_states_ev": 1.268, "hse06_gap_ev": 0.929, "hse06_gap_without_tail_states_ev": 1.629, "relaxation": {"converged": true, "steps": 19, "energy_change_ev": -2.48, "largest_force_left_ev_per_angstrom": 0.034}, "structure_from_the_learned_potential": {"cubic_cell_side_angstrom": 13.639, "positions_angstrom": {"Ge": [[1.59, 11.363, 6.9], [10.042, 2.25, 2.846], [12.466, 13.105, 9.44], [13.1, 1.52, 7.51], [9.954, 9.842, 11.102], [6.847, 3.699, 9.877], [5.617, 7.401, 1.6], [5.865, 12.091, 11.579], [6.01, 5.319, 8.171], [8.296, 5.709, 13.293], [9.904, 6.188, 8.273], [8.397, 11.821, 11.461], [6.001, 13.074, 4.871], [2.071, 10.541, 11.035], [2.712, 0.368, 5.598], [7.14, 1.36, 8.982], [1.608, 0.673, 12.264], [12.28, 12.037, 12.983], [8.268, 8.149, 5.164], [4.116, 1.165, 11.723], [13.227, 5.034, 2.187], [1.655, 8.303, 0.697], [10.498, 9.888, 7.29], [3.906, 10.145, 4.15], [8.275, 10.968, 1.564], [1.679, 4.405, 12.82]], "Se": [[1.825, 8.761, 4.191], [0.535, 7.855, 12.089], [4.531, 10.135, 11.483], [10.494, 10.878, 2.793], [7.344, 1.133, 6.481], [4.843, 7.103, 5.203], [12.196, 10.763, 10.747], [7.76, 13.243, 3.02], [10.257, 8.156, 12.853], [10.746, 0.015, 5.433], [0.457, 1.655, 5.064], [9.223, 2.399, 0.51], [5.338, 13.581, 13.379], [9.301, 12.558, 13.524], [0.313, 9.286, 7.62], [12.082, 1.088, 2.011], [4.511, 3.64, 7.262]], "Si": [[9.416, 12.197, 4.242], [12.318, 7.221, 13.241], [3.793, 8.038, 7.047], [1.589, 7.952, 6.311], [12.578, 0.222, 4.03], [5.955, 2.819, 5.729], [13.161, 4.84, 7.831], [6.837, 6.415, 6.154]], "Te": [[11.231, 3.386, 7.103], [8.765, 8.68, 9.051], [10.783, 4.805, 3.267], [12.323, 6.554, 9.424], [4.231, 10.524, 7.249], [1.492, 11.857, 13.376], [1.048, 3.169, 8.9], [9.071, 4.525, 10.913], [2.507, 12.481, 3.34], [4.978, 13.568, 9.45], [13.514, 11.539, 3.677], [12.516, 0.892, 11.768], [6.223, 7.204, 12.636], [4.776, 3.715, 11.538], [1.936, 2.222, 0.727], [4.669, 9.88, 1.521], [8.182, 7.806, 2.562], [2.72, 5.851, 1.255], [7.518, 4.49, 4.658], [12.823, 7.799, 2.014], [1.578, 12.745, 9.283], [12.364, 4.669, 13.191], [4.298, 6.96, 9.253], [8.153, 10.791, 5.965], [0.738, 5.646, 5.741], [10.756, 7.599, 5.79], [9.238, 0.08, 9.824], [7.066, 3.599, 0.876], [4.549, 1.747, 3.931]]}}, "structure_relaxed_by_dft": {"cubic_cell_side_angstrom": 13.639, "positions_angstrom": {"Ge": [[1.763, 11.334, 6.833], [9.629, 2.277, 3.135], [12.371, 13.155, 9.09], [12.983, 1.691, 7.713], [9.926, 9.857, 11.281], [6.894, 3.751, 9.927], [5.43, 7.317, 1.558], [5.513, 12.003, 11.285], [6.123, 5.143, 7.993], [8.268, 5.543, 13.45], [10.028, 5.956, 8.688], [8.137, 11.689, 11.548], [5.849, 12.369, 5.04], [1.66, 10.669, 10.82], [2.466, 13.589, 5.598], [7.128, 1.373, 9.076], [1.466, 0.999, 12.247], [12.183, 12.334, 12.886], [8.814, 7.638, 5.136], [3.862, 1.365, 11.398], [13.108, 5.165, 2.424], [1.636, 8.562, 1.161], [10.49, 9.78, 7.605], [4.099, 10.767, 3.693], [8.121, 10.71, 1.517], [1.587, 5.004, 12.857]], "Se": [[2.319, 9.049, 4.148], [0.567, 8.267, 12.453], [4.094, 10.144, 11.127], [10.553, 10.625, 2.747], [7.753, 1.485, 6.759], [5.184, 7.342, 5.134], [12.071, 10.775, 10.829], [7.718, 12.681, 3.218], [10.229, 8.563, 13.279], [10.762, 13.089, 5.62], [0.295, 1.258, 5.347], [9.304, 2.369, 0.742], [5.014, 13.63, 13.004], [8.538, 12.641, 0.01], [0.556, 9.332, 7.604], [11.844, 1.35, 2.373], [4.53, 3.507, 7.156]], "Si": [[9.454, 11.681, 4.34], [12.359, 7.609, 13.55], [4.131, 8.175, 7.001], [1.926, 8.124, 6.251], [12.393, 0.001, 4.066], [6.028, 2.605, 5.724], [13.338, 4.988, 7.736], [6.989, 6.132, 5.901]], "Te": [[11.384, 3.626, 6.851], [8.87, 8.411, 9.383], [10.561, 5.008, 3.549], [12.504, 6.474, 9.584], [4.357, 10.663, 7.348], [1.364, 12.158, 13.14], [1.225, 3.221, 8.696], [9.189, 4.427, 10.966], [2.301, 12.757, 3.032], [4.798, 0.063, 9.222], [13.403, 11.507, 3.144], [12.572, 1.103, 11.352], [6.352, 7.263, 12.685], [4.62, 3.879, 11.344], [1.822, 2.588, 0.577], [4.809, 9.996, 1.274], [8.899, 7.012, 2.511], [2.683, 6.066, 1.504], [6.972, 4.308, 4.143], [12.81, 7.873, 2.402], [1.497, 12.864, 9.076], [12.379, 5.062, 13.382], [4.83, 7.077, 9.135], [8.208, 10.17, 6.031], [0.98, 5.863, 5.654], [11.206, 7.658, 6.077], [9.09, 13.39, 9.714], [6.962, 3.308, 0.39], [4.841, 1.174, 4.033]]}}, "run_times": ["a learned potential's quench at 0.5 K/ps in LAMMPS, 4 melts to a run, 4 runs (400 to 401 atoms): 6,822 to 7,426 s each on 4 vCPUs (AMD EPYC).", "a learned potential's quench of 6 small cells in LAMMPS (79 atoms): 278 s on 4 vCPUs (AMD EPYC).", "r²SCAN-D3 relaxation, 6 runs (79 to 80 atoms): 119 to 247 s each on 16 vCPUs (AMD EPYC).", "r²SCAN-D3 single point, 6 runs (79 to 80 atoms): 12 to 20 s each on 16 vCPUs (AMD EPYC, Intel Xeon).", "HSE06 single point, 6 runs (79 to 80 atoms): 29 to 60 s each on 16 vCPUs (AMD EPYC)."]}